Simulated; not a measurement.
{"material": "Cm AlGa₃N₄(010) [wurtzite (11-20)] on Cmcm BaPdS₂(010)", "family": "junctions of semiconductors and insulators", "design": {"substrate": "BaPdS2", "film": "AlGa3N4", "fit": 1}, "method": "One abrupt interface between two stoichiometric slabs in vacuum, at 0 K, with the film strained to the substrate. Indices are on the axes of each space group's standard setting. Each crystal was relaxed beforehand in r²SCAN+rVV10 in VASP. The learned potential PET-MAD ranked its faces and endings, and with D3 chose the arrangement, and but for magnetic metals and some other magnets set the film's thinning and inner displacements and each slab's far face, which DFT holds as they are. r²SCAN+rVV10 in our DFT code (PAW, 480 eV, dipole correction) relaxed up to 6 Å on each side of the interface, and the same atoms of each slab alone, for up to three pairs of endings. The values are those of the pair with the highest work of separation less the cost of its two cuts, which is the potential's less what the bare slabs gain in DFT. Band edges are those of the unstrained bulk crystals in HSE06, plus any spin–orbit shift from r²SCAN in VASP, lined up by the atoms' potentials in each slab's middle, and followed to the interface along any field there.", "check_against_measurements": {"summary": "The valence offsets were compared with published measurements on 103 pairs, whatever face was measured, and the conduction offsets on 40, many of them derived from measured gaps. They were 0.91 and 0.93 eV off (root mean square). Half of the valence offsets were within 0.38 eV, but 19 missed by over 1 eV, and the worst by 3.9 eV. Sorted afterwards, those with a face that is said to be made neutral by a partly filled plane, or with a warning of a field, did no better than predicting no change, and those with a gap of over 6 eV were about 1.2 eV off. The work and the dipole are unchecked. About a fifth of the library was added after this comparison: most of its magnets, ordered alloys and semimetals, every crystal of over 24 atoms, and those with Pr, Nd or a noble gas.", "properties": {"valence offset": {"bar": "missed, with a mean error in a change of 0.92 eV, against a bar of 0.35 and 1.76 for predicting no change", "least_change_taken_as_resolved": "0.95 eV"}, "conduction offset": {"bar": "missed, with a mean error in a change of 0.70 eV, against a bar of 0.35 and 1.42 for predicting no change", "least_change_taken_as_resolved": "0.95 eV"}}}, "known_limit": "Our DFT code often warns that a k-mesh, which is shifted off Γ, lacks the crystal's symmetry. For 107 bulk crystals with that warning, the HSE06 gaps were within 0.1 eV of VASP's. Its effect on the slabs is untested.", "warnings": ["AlGa₃N₄ is a small ordered cell, which stands for a crystal whose mixed atoms are usually disordered. Its gap and band edges may differ from a random one's by a few tenths of an eV.", "Nothing tests how far the two crystals would react in time, or whether this interface could be grown. Other faces, endings or oxygen contents can give very different values."], "substrate": {"formula": "BaPdS2", "space_group": "Cmcm", "lattice_lengths_A": [6.777, 10.667, 5.605], "face": "(010)", "cells_in_the_ending": 1, "outer_planes_before_relaxing": "Ba, S₂ at 0.6 Å, Pd₂ at 1.6 Å, S₂ at 2.6 Å", "on_the_relaxed_bare_face": "each element's outermost atom lies at a depth of 0.0 Å for Ba, 0.4 Å for S and 1.4 Å for Pd", "hse06_gap_eV": 1.2, "r2scan_rvv10_gap_without_spin_orbit_coupling_eV": 0.33, "spin_orbit_coupling_included": true, "bare_ionisation_energy_eV": 4.15, "bare_electron_affinity_eV": 2.95}, "film": {"formula": "AlGa3N4", "space_group": "Cm", "lattice_lengths_A": [11.642, 3.161, 5.475], "face": "(010)", "cells_in_the_ending": 1, "outer_planes_before_relaxing": "AlGa₃N₄, AlGa₃N₄ at 1.6 Å", "on_the_relaxed_bare_face": "each element's outermost atom lies at a depth of 0.0 Å for N, 0.2 Å for Ga and 0.3 Å for Al", "note": "The lattice lengths are the unstrained crystal's, and the bare levels the strained film's.", "hse06_gap_eV": 3.73, "r2scan_rvv10_gap_without_spin_orbit_coupling_eV": 2.87, "spin_orbit_coupling_included": true, "bare_ionisation_energy_eV": 6.7, "bare_electron_affinity_eV": 2.97}, "fit": "2 cells of AlGa₃N₄(010) on 3 of BaPdS₂(010), with [001] along [001], in 114.0 Å² and 312 atoms; the film is strained by +2.4% and −1.1% in the plane and −0.4% along its normal", "values": {"valence_offset_eV": -1.01, "conduction_offset_eV": 1.52, "work_of_separation_J_per_m2": 0.62, "shortest_distance_across_A": 2.49, "interface_dipole_eV": 1.54, "alignment": "straddling (type I), with the lower conduction edge in BaPdS₂ and the higher valence edge in BaPdS₂"}, "standard_errors": {}, "definitions": {"valence_offset_eV": "The film's valence edge less the substrate's.", "conduction_offset_eV": "The film's conduction edge less the substrate's.", "work_of_separation_J_per_m2": "The energy to part the interface into two relaxed slabs, with the film still strained.", "shortest_distance_across_A": "The shortest distance between an atom of the substrate and one of the film.", "interface_dipole_eV": "How far joining raises the film's levels against the substrate's, from where a common vacuum level puts them."}, "search": ["the learned potential PET-MAD, with D3's dispersion, relaxed 32 placings, and has a work of separation of 0.65 J/m² for this one", "BaPdS₂ ends, before relaxing and in one cell of its face, in Ba, S₂ at 0.6 Å, Pd₂ at 1.6 Å, S₂ at 2.6 Å", "AlGa₃N₄ ends, before relaxing and in one cell of its face, in AlGa₃N₄, AlGa₃N₄ at 1.6 Å", "AlGa₃N₄'s indices are on its ordered cell's axes, and its (010) is the (11-20) face of its parent wurtzite"], "other_endings": [], "bonding": "shortest distance across 2.49 Å (Al–S, the film's atom first); contacts within 1.17 times their covalent radii and 0.7 Å of both atoms' shortest: Al–S 1.8 per nm² at 2.49–2.61 Å, Ga–S 0.9 per nm² at 2.63 Å, N–Ba 4.4 per nm² at 2.69–3.32 Å, Ga–Ba 1.8 per nm² at 3.19–3.32 Å", "structure": {"cell_A": [[5.605, 0.0, 0.0], [0.0, 20.331, 0.0], [0.0, 0.0, 57.6]], "symbols": "Ba S S Pd Pd S S Ba Ba S S Pd Pd S S Ba Ba S S Pd Pd S S Ba Ba S S Pd Pd S S Ba Ba S S Pd Pd S S Ba Ba S S Pd Pd S S Ba Ba S S Pd Pd S S Ba Ba S S Pd Pd S S Ba Ba S S Pd Pd S S Ba Ba S S Pd Pd S S Ba Ba S S Pd Pd S S Ba Ba S S Pd Pd S S Ba Ba S S Pd Pd S S Ba Ba S S Pd Pd S S Ba Ba S S Pd Pd S S Ba Ga Ga Ga Al N N N N Ga Ga Ga Al N N N N Ga Ga Ga Al N N N N Ga Ga Ga Al N N N N Ga Ga Ga Al N N N N Ga Ga Ga Al N N N N Ga Ga Ga Al N N N N Ga Ga Ga Al N N N N Ga Ga Ga Al N N N N Ga Ga Ga Al N N N N Ga Ga Ga Al N N N N Ga Ga Ga Al N N N N Ga Ga Ga Al N N N N Ga Ga Ga Al N N N N Ga Ga Ga Al N N N N Ga Ga Ga Al N N N N Ga Ga Ga Al N N N N Ga Ga Ga Al N N N N Ga Ga Ga Al N N N N Ga Ga Ga Al N N N N Ga Ga Ga Al N N N N Ga Ga Ga Al N N N N Ga Ga Ga Al N N N N Ga Ga Ga Al N N N N", "substrate_atoms": 120, "positions_from_the_learned_potential_A": [[1.4, 3.39, 6.89], [4.2, 1.62, 7.22], [4.2, 5.17, 7.22], [2.81, 0.01, 8.27], [5.6, 0.01, 8.27], [1.4, 5.17, 9.34], [1.4, 1.62, 9.34], [4.21, 3.39, 9.92], [1.4, 0.0, 12.05], [4.2, 5.0, 12.62], [4.2, 1.78, 12.62], [2.8, 3.39, 13.65], [0.0, 3.39, 13.65], [1.4, 1.78, 14.68], [1.4, 5.0, 14.68], [4.2, 0.0, 15.25], [1.4, 3.39, 17.38], [4.2, 1.61, 17.96], [4.2, 5.17, 17.96], [2.8, 0.0, 18.98], [0.0, 0.0, 18.98], [1.4, 5.17, 20.01], [1.4, 1.61, 20.01], [4.2, 3.39, 20.59], [1.4, 0.0, 22.71], [4.2, 5.0, 23.29], [4.2, 1.78, 23.29], [2.8, 3.39, 24.32], [0.0, 3.39, 24.32], [1.4, 1.78, 25.34], [1.4, 5.0, 25.34], [4.2, 0.0, 25.92], [1.48, 3.39, 28.08], [4.31, 1.66, 28.58], [4.15, 5.11, 28.74], [2.9, 20.3, 29.55], [0.1, 20.27, 29.53], [1.23, 5.38, 30.96], [1.47, 1.41, 30.74], [4.6, 3.27, 31.28], [1.4, 10.17, 6.89], [4.2, 8.39, 7.22], [4.2, 11.95, 7.22], [2.81, 6.78, 8.27], [5.6, 6.78, 8.27], [1.4, 11.95, 9.34], [1.4, 8.4, 9.34], [4.21, 10.17, 9.92], [1.4, 6.78, 12.05], [4.2, 11.77, 12.62], [4.2, 8.56, 12.62], [2.8, 10.17, 13.65], [0.0, 10.17, 13.65], [1.4, 8.56, 14.68], [1.4, 11.77, 14.68], [4.2, 6.78, 15.25], [1.4, 10.17, 17.38], [4.2, 8.39, 17.96], [4.2, 11.95, 17.96], [2.8, 6.78, 18.98], [0.0, 6.78, 18.98], [1.4, 11.95, 20.01], [1.4, 8.39, 20.01], [4.2, 10.17, 20.59], [1.4, 6.78, 22.71], [4.2, 11.77, 23.29], [4.2, 8.56, 23.29], [2.8, 10.17, 24.32], [0.0, 10.17, 24.32], [1.4, 8.56, 25.34], [1.4, 11.77, 25.34], [4.2, 6.78, 25.92], [1.33, 10.21, 27.96], [4.09, 8.36, 28.5], [3.97, 12.06, 28.69], [2.72, 6.8, 29.68], [5.51, 6.84, 29.67], [1.2, 11.81, 30.72], [1.36, 8.49, 30.47], [4.23, 10.12, 31.02], [1.4, 16.95, 6.89], [4.2, 15.17, 7.22], [4.2, 18.73, 7.22], [2.81, 13.56, 8.27], [5.6, 13.56, 8.27], [1.4, 18.72, 9.34], [1.4, 15.17, 9.34], [4.21, 16.94, 9.92], [1.4, 13.55, 12.05], [4.2, 18.55, 12.62], [4.2, 15.33, 12.62], [2.8, 16.94, 13.65], [0.0, 16.94, 13.65], [1.4, 15.33, 14.68], [1.4, 18.55, 14.68], [4.2, 13.55, 15.25], [1.4, 16.94, 17.38], [4.2, 15.16, 17.96], [4.2, 18.72, 17.96], [2.8, 13.55, 18.98], [0.0, 13.55, 18.98], [1.4, 18.72, 20.01], [1.4, 15.16, 20.01], [4.2, 16.94, 20.59], [1.4, 13.55, 22.71], [4.2, 18.55, 23.29], [4.2, 15.33, 23.29], [2.8, 16.94, 24.32], [0.0, 16.94, 24.32], [1.4, 15.33, 25.34], [1.4, 18.55, 25.34], [4.2, 13.55, 25.92], [1.36, 16.86, 28.05], [3.99, 15.18, 28.84], [4.28, 18.66, 28.5], [2.58, 13.57, 29.9], [5.37, 13.55, 29.91], [1.54, 18.7, 30.5], [1.13, 15.19, 31.01], [4.33, 17.09, 31.27], [0.1, 3.49, 50.46], [4.23, 6.04, 50.45], [0.12, 8.57, 50.46], [4.24, 0.94, 50.43], [0.31, 5.3, 50.61], [4.03, 7.84, 50.71], [0.27, 0.21, 50.65], [4.05, 2.69, 50.68], [3.08, 18.63, 49.16], [1.27, 0.83, 49.15], [3.09, 3.37, 49.16], [1.26, 5.91, 49.13], [3.14, 0.25, 49.1], [1.26, 2.77, 49.12], [3.06, 5.32, 49.11], [1.25, 7.8, 49.12], [0.3, 3.39, 47.51], [4.06, 5.92, 47.51], [0.3, 8.46, 47.51], [4.06, 0.84, 47.51], [0.34, 5.35, 47.53], [4.05, 7.86, 47.55], [0.27, 0.24, 47.54], [4.05, 2.74, 47.54], [3.11, 18.64, 45.96], [1.25, 0.83, 45.96], [3.11, 3.37, 45.96], [1.25, 5.92, 45.96], [3.14, 0.26, 45.96], [1.26, 2.77, 45.96], [3.06, 5.32, 45.96], [1.26, 7.82, 45.96], [0.31, 3.39, 44.39], [4.05, 5.91, 44.39], [0.31, 8.45, 44.39], [4.05, 0.84, 44.39], [0.34, 5.35, 44.39], [4.06, 7.86, 44.39], [0.26, 0.24, 44.39], [4.07, 2.74, 44.39], [3.11, 18.64, 42.81], [1.25, 0.83, 42.81], [3.11, 3.37, 42.81], [1.25, 5.92, 42.81], [3.14, 0.26, 42.81], [1.26, 2.77, 42.81], [3.06, 5.32, 42.81], [1.26, 7.82, 42.81], [0.31, 3.39, 41.24], [4.05, 5.91, 41.24], [0.31, 8.45, 41.24], [4.05, 0.84, 41.24], [0.34, 5.35, 41.24], [4.06, 7.86, 41.24], [0.26, 0.24, 41.24], [4.07, 2.74, 41.24], [3.11, 18.64, 39.66], [1.25, 0.83, 39.66], [3.11, 3.37, 39.66], [1.25, 5.92, 39.66], [3.14, 0.26, 39.66], [1.26, 2.77, 39.66], [3.06, 5.32, 39.66], [1.26, 7.82, 39.66], [0.3, 3.39, 38.1], [4.06, 5.91, 38.09], [0.31, 8.45, 38.1], [4.05, 0.82, 38.1], [0.34, 5.35, 38.08], [4.07, 7.85, 38.11], [0.26, 0.24, 38.07], [4.06, 2.72, 38.11], [3.08, 18.64, 36.55], [1.24, 0.82, 36.48], [3.07, 3.38, 36.61], [1.25, 5.93, 36.49], [3.13, 0.26, 36.53], [1.22, 2.77, 36.51], [3.07, 5.32, 36.52], [1.26, 7.83, 36.53], [0.19, 3.41, 34.96], [4.09, 5.91, 34.92], [0.29, 8.46, 34.93], [4.04, 0.8, 34.92], [0.35, 5.34, 34.89], [4.06, 7.85, 34.98], [0.25, 0.24, 34.84], [3.99, 2.69, 34.99], [2.75, 18.77, 33.65], [1.35, 0.96, 33.32], [2.74, 3.51, 33.82], [1.39, 5.97, 33.34], [3.07, 0.23, 33.46], [1.08, 2.83, 33.37], [3.11, 5.25, 33.42], [1.23, 7.76, 33.46], [0.1, 13.65, 50.46], [4.23, 16.21, 50.45], [0.12, 18.73, 50.46], [4.24, 11.1, 50.43], [0.31, 15.46, 50.61], [4.03, 18.01, 50.71], [0.27, 10.37, 50.65], [4.05, 12.86, 50.68], [3.08, 8.47, 49.16], [1.27, 11.0, 49.15], [3.09, 13.54, 49.16], [1.26, 16.07, 49.13], [3.14, 10.42, 49.1], [1.26, 12.93, 49.12], [3.06, 15.49, 49.11], [1.25, 17.97, 49.12], [0.3, 13.55, 47.51], [4.06, 16.08, 47.51], [0.3, 18.63, 47.51], [4.06, 11.0, 47.51], [0.34, 15.52, 47.53], [4.05, 18.03, 47.55], [0.27, 10.41, 47.54], [4.05, 12.9, 47.54], [3.11, 8.47, 45.96], [1.25, 10.99, 45.96], [3.11, 13.54, 45.96], [1.25, 16.09, 45.96], [3.14, 10.43, 45.96], [1.26, 12.94, 45.96], [3.06, 15.49, 45.96], [1.26, 17.99, 45.96], [0.31, 13.55, 44.39], [4.05, 16.08, 44.39], [0.31, 18.62, 44.39], [4.05, 11.0, 44.39], [0.34, 15.51, 44.39], [4.06, 18.02, 44.39], [0.26, 10.4, 44.39], [4.07, 12.9, 44.39], [3.11, 8.47, 42.81], [1.25, 10.99, 42.81], [3.11, 13.54, 42.81], [1.25, 16.09, 42.81], [3.14, 10.43, 42.81], [1.26, 12.94, 42.81], [3.06, 15.49, 42.81], [1.26, 17.99, 42.81], [0.31, 13.55, 41.24], [4.05, 16.08, 41.24], [0.31, 18.62, 41.24], [4.05, 11.0, 41.24], [0.34, 15.51, 41.24], [4.06, 18.02, 41.24], [0.26, 10.4, 41.24], [4.07, 12.9, 41.24], [3.11, 8.47, 39.66], [1.25, 10.99, 39.66], [3.11, 13.54, 39.66], [1.25, 16.09, 39.66], [3.14, 10.43, 39.66], [1.26, 12.94, 39.66], [3.06, 15.49, 39.66], [1.26, 17.99, 39.66], [0.31, 13.57, 38.11], [4.06, 16.08, 38.1], [0.31, 18.63, 38.09], [4.07, 11.0, 38.1], [0.35, 15.52, 38.09], [4.06, 18.02, 38.09], [0.27, 10.4, 38.08], [4.09, 12.9, 38.11], [3.1, 8.47, 36.58], [1.27, 11.0, 36.53], [3.13, 13.54, 36.56], [1.27, 16.1, 36.52], [3.17, 10.43, 36.53], [1.28, 12.94, 36.58], [3.09, 15.49, 36.52], [1.24, 17.99, 36.5], [0.34, 13.57, 35.0], [4.12, 16.1, 34.95], [0.25, 18.61, 34.88], [4.1, 11.0, 34.94], [0.38, 15.5, 34.95], [4.01, 18.03, 34.92], [0.29, 10.42, 34.88], [4.13, 12.89, 34.97], [2.84, 8.54, 33.71], [1.44, 11.19, 33.48], [3.06, 13.71, 33.63], [1.42, 15.99, 33.43], [3.14, 10.36, 33.45], [1.37, 13.02, 33.53], [3.22, 15.52, 33.37], [1.19, 17.81, 33.4]], "relaxed_positions_A": [[1.4, 3.39, 6.89], [4.2, 1.62, 7.22], [4.2, 5.17, 7.22], [2.81, 0.01, 8.27], [5.6, 0.01, 8.27], [1.4, 5.17, 9.34], [1.4, 1.62, 9.34], [4.21, 3.39, 9.92], [1.4, 0.0, 12.05], [4.2, 5.0, 12.62], [4.2, 1.78, 12.62], [2.8, 3.39, 13.65], [0.0, 3.39, 13.65], [1.4, 1.78, 14.68], [1.4, 5.0, 14.68], [4.2, 0.0, 15.25], [1.4, 3.39, 17.38], [4.2, 1.61, 17.96], [4.2, 5.17, 17.96], [2.8, 0.0, 18.98], [0.0, 0.0, 18.98], [1.4, 5.17, 20.01], [1.4, 1.61, 20.01], [4.2, 3.39, 20.59], [1.4, 0.0, 22.71], [4.2, 5.0, 23.29], [4.2, 1.78, 23.29], [2.8, 3.39, 24.32], [0.0, 3.39, 24.32], [1.4, 1.78, 25.34], [1.4, 5.0, 25.34], [4.2, 0.0, 25.92], [1.5, 3.39, 28.09], [4.35, 1.66, 28.58], [4.18, 5.11, 28.72], [2.93, 20.31, 29.53], [0.12, 20.27, 29.53], [1.25, 5.37, 30.93], [1.48, 1.42, 30.73], [4.61, 3.28, 31.26], [1.4, 10.17, 6.89], [4.2, 8.39, 7.22], [4.2, 11.95, 7.22], [2.81, 6.78, 8.27], [5.6, 6.78, 8.27], [1.4, 11.95, 9.34], [1.4, 8.4, 9.34], [4.21, 10.17, 9.92], [1.4, 6.78, 12.05], [4.2, 11.77, 12.62], [4.2, 8.56, 12.62], [2.8, 10.17, 13.65], [0.0, 10.17, 13.65], [1.4, 8.56, 14.68], [1.4, 11.77, 14.68], [4.2, 6.78, 15.25], [1.4, 10.17, 17.38], [4.2, 8.39, 17.96], [4.2, 11.95, 17.96], [2.8, 6.78, 18.98], [0.0, 6.78, 18.98], [1.4, 11.95, 20.01], [1.4, 8.39, 20.01], [4.2, 10.17, 20.59], [1.4, 6.78, 22.71], [4.2, 11.77, 23.29], [4.2, 8.56, 23.29], [2.8, 10.17, 24.32], [0.0, 10.17, 24.32], [1.4, 8.56, 25.34], [1.4, 11.77, 25.34], [4.2, 6.78, 25.92], [1.35, 10.19, 27.97], [4.11, 8.36, 28.51], [3.97, 12.07, 28.7], [2.75, 6.79, 29.66], [5.54, 6.84, 29.65], [1.2, 11.83, 30.68], [1.4, 8.47, 30.45], [4.26, 10.1, 31.03], [1.4, 16.95, 6.89], [4.2, 15.17, 7.22], [4.2, 18.73, 7.22], [2.81, 13.56, 8.27], [5.6, 13.56, 8.27], [1.4, 18.72, 9.34], [1.4, 15.17, 9.34], [4.21, 16.94, 9.92], [1.4, 13.55, 12.05], [4.2, 18.55, 12.62], [4.2, 15.33, 12.62], [2.8, 16.94, 13.65], [0.0, 16.94, 13.65], [1.4, 15.33, 14.68], [1.4, 18.55, 14.68], [4.2, 13.55, 15.25], [1.4, 16.94, 17.38], [4.2, 15.16, 17.96], [4.2, 18.72, 17.96], [2.8, 13.55, 18.98], [0.0, 13.55, 18.98], [1.4, 18.72, 20.01], [1.4, 15.16, 20.01], [4.2, 16.94, 20.59], [1.4, 13.55, 22.71], [4.2, 18.55, 23.29], [4.2, 15.33, 23.29], [2.8, 16.94, 24.32], [0.0, 16.94, 24.32], [1.4, 15.33, 25.34], [1.4, 18.55, 25.34], [4.2, 13.55, 25.92], [1.38, 16.88, 28.06], [4.0, 15.17, 28.85], [4.3, 18.67, 28.51], [2.59, 13.57, 29.89], [5.38, 13.56, 29.87], [1.59, 18.71, 30.48], [1.13, 15.18, 30.98], [4.35, 17.11, 31.27], [0.1, 3.49, 50.48], [4.23, 6.05, 50.46], [0.12, 8.57, 50.48], [4.24, 0.95, 50.45], [0.31, 5.31, 50.62], [4.03, 7.85, 50.73], [0.27, 0.22, 50.67], [4.05, 2.7, 50.69], [3.08, 18.64, 49.18], [1.27, 0.84, 49.17], [3.09, 3.38, 49.18], [1.26, 5.92, 49.14], [3.13, 0.26, 49.11], [1.26, 2.78, 49.13], [3.06, 5.33, 49.13], [1.25, 7.81, 49.14], [0.3, 3.4, 47.53], [4.06, 5.93, 47.52], [0.3, 8.47, 47.53], [4.06, 0.85, 47.52], [0.34, 5.36, 47.54], [4.05, 7.87, 47.56], [0.27, 0.25, 47.55], [4.05, 2.75, 47.56], [3.11, 18.65, 45.98], [1.25, 0.84, 45.98], [3.11, 3.38, 45.98], [1.25, 5.93, 45.98], [3.14, 0.27, 45.98], [1.26, 2.78, 45.98], [3.06, 5.33, 45.98], [1.26, 7.83, 45.98], [0.31, 3.4, 44.4], [4.05, 5.92, 44.4], [0.31, 8.46, 44.4], [4.05, 0.85, 44.4], [0.34, 5.35, 44.4], [4.06, 7.86, 44.4], [0.26, 0.25, 44.4], [4.07, 2.75, 44.4], [3.11, 18.65, 42.83], [1.25, 0.84, 42.83], [3.11, 3.38, 42.83], [1.25, 5.93, 42.83], [3.14, 0.27, 42.83], [1.26, 2.78, 42.83], [3.06, 5.33, 42.83], [1.26, 7.83, 42.83], [0.31, 3.4, 41.25], [4.05, 5.92, 41.25], [0.31, 8.46, 41.25], [4.05, 0.85, 41.25], [0.34, 5.35, 41.25], [4.06, 7.86, 41.25], [0.26, 0.25, 41.25], [4.07, 2.75, 41.25], [3.11, 18.65, 39.68], [1.25, 0.84, 39.68], [3.11, 3.38, 39.68], [1.25, 5.93, 39.68], [3.14, 0.27, 39.68], [1.26, 2.78, 39.68], [3.06, 5.33, 39.68], [1.26, 7.83, 39.68], [0.3, 3.4, 38.11], [4.05, 5.92, 38.11], [0.31, 8.46, 38.11], [4.05, 0.83, 38.11], [0.34, 5.35, 38.09], [4.07, 7.86, 38.12], [0.26, 0.25, 38.08], [4.06, 2.73, 38.12], [3.08, 18.65, 36.56], [1.24, 0.83, 36.48], [3.07, 3.38, 36.61], [1.25, 5.93, 36.5], [3.13, 0.27, 36.55], [1.21, 2.78, 36.53], [3.07, 5.33, 36.54], [1.26, 7.83, 36.55], [0.19, 3.42, 34.97], [4.08, 5.92, 34.92], [0.29, 8.46, 34.94], [4.03, 0.81, 34.94], [0.35, 5.35, 34.9], [4.06, 7.85, 34.99], [0.25, 0.24, 34.85], [3.99, 2.7, 34.99], [2.75, 18.78, 33.65], [1.33, 0.97, 33.31], [2.73, 3.52, 33.83], [1.39, 5.98, 33.33], [3.06, 0.24, 33.48], [1.07, 2.83, 33.38], [3.1, 5.26, 33.43], [1.23, 7.77, 33.48], [0.1, 13.66, 50.48], [4.23, 16.21, 50.46], [0.12, 18.74, 50.48], [4.24, 11.11, 50.45], [0.31, 15.47, 50.62], [4.03, 18.02, 50.73], [0.27, 10.38, 50.67], [4.05, 12.87, 50.69], [3.08, 8.48, 49.18], [1.27, 11.01, 49.17], [3.09, 13.55, 49.18], [1.26, 16.08, 49.14], [3.13, 10.43, 49.11], [1.26, 12.94, 49.13], [3.06, 15.49, 49.13], [1.25, 17.98, 49.14], [0.3, 13.56, 47.53], [4.06, 16.09, 47.52], [0.3, 18.63, 47.53], [4.06, 11.01, 47.52], [0.34, 15.52, 47.54], [4.05, 18.04, 47.56], [0.27, 10.42, 47.55], [4.05, 12.91, 47.56], [3.11, 8.48, 45.98], [1.25, 11.0, 45.98], [3.11, 13.55, 45.98], [1.25, 16.09, 45.98], [3.14, 10.44, 45.98], [1.26, 12.95, 45.98], [3.06, 15.5, 45.98], [1.26, 17.99, 45.98], [0.31, 13.56, 44.4], [4.05, 16.08, 44.4], [0.31, 18.63, 44.4], [4.05, 11.01, 44.4], [0.34, 15.52, 44.4], [4.06, 18.03, 44.4], [0.26, 10.41, 44.4], [4.07, 12.91, 44.4], [3.11, 8.48, 42.83], [1.25, 11.0, 42.83], [3.11, 13.55, 42.83], [1.25, 16.09, 42.83], [3.14, 10.44, 42.83], [1.26, 12.95, 42.83], [3.06, 15.5, 42.83], [1.26, 17.99, 42.83], [0.31, 13.56, 41.25], [4.05, 16.08, 41.25], [0.31, 18.63, 41.25], [4.05, 11.01, 41.25], [0.34, 15.52, 41.25], [4.06, 18.03, 41.25], [0.26, 10.41, 41.25], [4.07, 12.91, 41.25], [3.11, 8.48, 39.68], [1.25, 11.0, 39.68], [3.11, 13.55, 39.68], [1.25, 16.09, 39.68], [3.14, 10.44, 39.68], [1.26, 12.95, 39.68], [3.06, 15.5, 39.68], [1.26, 17.99, 39.68], [0.31, 13.57, 38.12], [4.06, 16.09, 38.11], [0.31, 18.63, 38.1], [4.06, 11.01, 38.11], [0.34, 15.53, 38.1], [4.06, 18.03, 38.1], [0.27, 10.41, 38.1], [4.08, 12.91, 38.12], [3.1, 8.48, 36.58], [1.27, 11.01, 36.53], [3.12, 13.55, 36.56], [1.27, 16.11, 36.53], [3.16, 10.44, 36.54], [1.28, 12.94, 36.59], [3.09, 15.5, 36.53], [1.23, 18.01, 36.52], [0.34, 13.57, 35.0], [4.11, 16.1, 34.95], [0.25, 18.62, 34.89], [4.09, 11.01, 34.95], [0.37, 15.51, 34.96], [4.01, 18.04, 34.93], [0.29, 10.42, 34.9], [4.13, 12.9, 34.97], [2.85, 8.54, 33.71], [1.44, 11.19, 33.5], [3.06, 13.7, 33.6], [1.42, 16.01, 33.44], [3.14, 10.36, 33.45], [1.36, 13.01, 33.54], [3.21, 15.53, 33.38], [1.18, 17.82, 33.41]], "largest_force_eV_per_A": 0.045}, "run_times": ["structure search with the learned potential PET-MAD and D3 (312 atoms): 808 s on 16 vCPUs (AMD EPYC).", "r²SCAN+rVV10 potentials and edges of a bulk crystal in our DFT code, 2 runs (8 atoms): 8 to 9 s each on 16 vCPUs (Intel Xeon).", "HSE06 band edges of a bulk crystal in our DFT code, 2 runs (8 atoms): 12 to 14 s each on 16 vCPUs (AMD EPYC, Intel Xeon).", "r²SCAN+rVV10 relaxation of a slab in our DFT code (312 atoms): 2,166 s on 60 vCPUs (Intel Xeon).", "r²SCAN+rVV10 single point of a slab in our DFT code (312 atoms): 473 s on 60 vCPUs (Intel Xeon).", "r²SCAN+rVV10 relaxation of a slab in our DFT code, 2 runs (120 to 192 atoms): 727 to 728 s each on 16 vCPUs (Intel Xeon).", "r²SCAN+rVV10 single point of a slab in our DFT code, 2 runs (120 to 192 atoms): 163 to 370 s each on 16 vCPUs (Intel Xeon)."]}